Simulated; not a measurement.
{"series": "Local modes of Sn_Si–N_i in silicon, by charge", "what_changes": "the charge", "about": "These values are gathered from the members' own records, and the series may have further members that aren't given here. A pair of members is compared in the methods that have both. The methods disagree on it if two put it in opposite orders, each by more than any stated margin, and it's otherwise too close to tell if one is within that margin. Signs are counted likewise. A percentage is null where the mean size is within the margin. Agreement between methods doesn't show that they're right.", "quantities": [{"quantity": "the harmonic wavenumber of the highest local vibrational mode of the defect's light atoms and their neighbours, in cm⁻¹", "methods_and_checks": ["Plane-wave PAW DFT in VASP, by finite displacements, in cells of 64 to 224 sites. Each method relaxes the defect itself, on one fixed lattice. A mode counts as local only outside the host's phonon bands, so a defect with none may still vibrate faster than one whose mode lies in a gap between them. Another method's value is for the mode that is highest in r²SCAN, though it may not be that method's own highest. It's r²SCAN's value times their ratio, which may be from a smaller cell or fewer k-points. A small v is a vacancy. For modes of heavier atoms, r²SCAN passed a check against 45 measured lines in semiconductors, with none in an oxide. It found no mode for one. Its harmonic values of the rest were 2.0% off on average and 9% at worst, and its changes between defects in one host were 8% off, with the right sign in 269 of the 270 that were over 3%. HSE06 was about 2% off, and PBEsol and RPBE 3 to 4% too low."], "members": [{"member": "-1", "note": "In r²SCAN it lies 76% above the host's phonon bands. The light atom with the largest share is N (80%), which is nearest to Si at 1.74 Å and Si at 1.75 Å.", "r²SCAN": 914.0, "HSE06": 926.0, "PBEsol": 902.0, "RPBE": 896.0}, {"member": "0", "note": "In r²SCAN it lies 76% above the host's phonon bands. The light atom with the largest share is N (79%), which is nearest to Si at 1.73 Å and Si at 1.76 Å.", "r²SCAN": 913.0, "HSE06": 922.0, "PBEsol": 900.0, "RPBE": 892.0}, {"member": "+1", "note": "In r²SCAN it lies 81% above the host's phonon bands. The light atom with the largest share is N (78%), which is nearest to Si at 1.71 Å and Si at 1.75 Å. Its form may be metastable in r²SCAN.", "r²SCAN": 939.0, "HSE06": 951.0, "PBEsol": 918.0, "RPBE": 920.0}], "agreement": {"margin": 10.0, "all methods": {"on_each_member's_sign": {"agree": 3, "disagree": 0}, "on_each_pair's_order": {"agree": 2, "disagree": 0, "too_close_to_tell": 1}}, "HSE06 against r²SCAN": {"on_each_member's_sign": {"agree": 3, "disagree": 0}, "on_each_pair's_order": {"agree": 2, "disagree": 0, "too_close_to_tell": 1}, "mean_difference": 11.0, "mean_absolute_difference_as_percent_of_the_mean_size": 1.2, "mean_absolute_difference_in_changes_between_members_as_percent_of_their_mean_size": 11.5}, "PBEsol against r²SCAN": {"on_each_member's_sign": {"agree": 3, "disagree": 0}, "on_each_pair's_order": {"agree": 2, "disagree": 0, "too_close_to_tell": 1}, "mean_difference": -15.3, "mean_absolute_difference_as_percent_of_the_mean_size": 1.7, "mean_absolute_difference_in_changes_between_members_as_percent_of_their_mean_size": 34.6}, "RPBE against r²SCAN": {"on_each_member's_sign": {"agree": 3, "disagree": 0}, "on_each_pair's_order": {"agree": 2, "disagree": 0, "too_close_to_tell": 1}, "mean_difference": -19.3, "mean_absolute_difference_as_percent_of_the_mean_size": 2.1, "mean_absolute_difference_in_changes_between_members_as_percent_of_their_mean_size": 11.5}}}]}